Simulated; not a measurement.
{"formula": "Ag3PS3", "space_group": "C2/c", "property": "band gap", "method": {"name": "HSE06, without phonons or spin–orbit coupling, but for the values that name the coupling", "program": "dft", "known_error": "In our tests on 80 compounds of Cu or Ag, HSE06 missed the measured gap by 0.35 eV on average, and was usually too narrow."}, "notes": ["Coordinates of k are in the reciprocal axes of the conventional cell."], "caution": "The crystal's structure or ground state is in some doubt; see the notes after the results.", "values": {"band_gap_eV": 2.48, "gap_type": "indirect", "valence_top_at": "zone-boundary point k = (0.5, 0.5, −0.5)", "conduction_bottom_at": "Γ", "least_direct_gap_eV": 2.67, "least_direct_gap_at": "Γ", "band_gap_with_spin_orbit_eV": 2.48}, "structure": {"cell": {"a": 12.092, "b": 6.002, "c": 17.378, "beta": 109.82}, "sites": [["Ag", "8f", 0.0379, 0.0801, 0.4336], ["Ag", "8f", 0.1181, 0.4177, 0.9329], ["Ag", "8f", 0.1685, -0.004, 0.2124], ["P", "8f", 0.1765, 0.4951, 0.5791], ["S", "8f", 0.0815, 0.418, 0.1556], ["S", "8f", 0.1522, 0.0898, 0.8478], ["S", "8f", 0.1806, 0.14, 0.5807]], "relaxed_in": "r²SCAN", "starting_structure": "a guess, made by putting other elements into another crystal's structure, and relaxing or resizing it with learned potentials"}, "ground_state": {"method": "r²SCAN", "program": "dft", "energy_above_hull_meV_per_atom": 31, "band_gap_eV": 1.83, "magnetic_order": "none"}, "notes_on_the_results": {"notes": ["Spin–orbit coupling doesn't change the gap in r²SCAN on this structure, and so is taken not to change HSE06's.", "The remaining notes are on the crystal's structure and ground state.", "Learned potentials relaxed some other structures of this formula and put them higher, and DFT didn't calculate them, so one may still be lower."]}, "run_times": {"this_property": ["HSE06 single point with band energies (28 atoms, 15 k-points, bands at 6 k-points): 47 s on 16 vCPUs (AMD EPYC).", "r²SCAN+SOC single point with band energies (28 atoms, 15 k-points, with a search for the band edges over many further k-points): 34 s on 16 vCPUs (AMD EPYC).", "Together these used 22 vCPU-minutes.", "Of these, the runs added for a study of the band edges with spin–orbit coupling (methods run: r²SCAN+SOC) used 9.1 vCPU-minutes.", "A calculation may also rest on runs that weren't added for it."]}}